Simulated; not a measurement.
{"series": "Diffusion of Sn along the Σ9 (114)[1-10] symmetric tilt boundary of metals", "what_changes": "the host", "about": "These values are gathered from the members' own records, and the series may have further members that aren't given here. A pair of members is compared in the methods that have both. The methods disagree on it if two put it in opposite orders, each by more than any stated margin, and it's otherwise too close to tell if one is within that margin. Signs are counted likewise. A percentage is null where the mean size is within the margin. Agreement between methods doesn't show that they're right.", "quantities": [{"quantity": "activation energy in the easiest direction, in eV", "methods_and_checks": ["r²SCAN forms and saddles in the DFT code, from a learned potential's search, with the other methods as single points on those structures, scaled to their own lattices. They're at 0 K, with one defect in a small periodic cell. Each activation energy counts from the lowest state in its own cell, so a boundary that binds the mover can have a higher one than the crystal and still carry more. H, B, C, N and O were made to travel only as interstitials. This sort missed its lab check, of activation energies in metals. Differences between guests in one metal were off by 0.41 eV, or 148% of their measured size. Differences between metals' self-diffusion were off by 0.50 eV, or 54% of their measured size. Most guests' measurements are of the triple product, which includes segregation, and were compared with the route's top over the guest in the perfect crystal. The median of three of our higher-energy boundaries stood for a polycrystal. Each was taken in its easiest direction, though a real polycrystal needs the harder ones too."], "members": [{"member": "Mo (bcc)", "note": "For Sn as an interstitial, or on a site beside an interstitial Mo atom, at the boundary: its highest hop along [1-10] moves 5 atoms at once, by 9.0 Å in all, in a cell only 8.9 Å wide, so its barrier may depend on that width.", "r²SCAN": 2.81, "PBEsol": 2.74, "RPBE": 2.63}, {"member": "Rh (fcc)", "note": "For Sn as an interstitial, or on a site beside an interstitial Rh atom, at the boundary: the host can rebuild around it into a structure that is 1.30 eV lower in r²SCAN, at the relaxations' settings. That was set aside, so its forms here are only metastable, and a route through rebuilt ones might have a lower top.", "r²SCAN": 2.42, "PBEsol": 2.74, "RPBE": 2.26}, {"member": "Ir (fcc)", "note": "For Sn as an interstitial, or on a site beside an interstitial Ir atom, at the boundary: the host can rebuild around it into a structure that is 0.99 eV lower in r²SCAN, at the relaxations' settings. That was set aside, so its forms here are only metastable, and a route through rebuilt ones might have a lower top.", "r²SCAN": 2.47, "PBEsol": 2.83, "RPBE": 2.32}], "agreement": {"margin": 0.05, "all methods": {"on_each_member's_sign": {"agree": 3, "disagree": 0}, "on_each_pair's_order": {"agree": 0, "disagree": 1, "too_close_to_tell": 2}}, "PBEsol against r²SCAN": {"on_each_member's_sign": {"agree": 3, "disagree": 0}, "on_each_pair's_order": {"agree": 0, "disagree": 1, "too_close_to_tell": 2}, "mean_difference": 0.203, "mean_absolute_difference_as_percent_of_the_mean_size": 9.7, "mean_absolute_difference_in_changes_between_members_as_percent_of_their_mean_size": 110.3}, "RPBE against r²SCAN": {"on_each_member's_sign": {"agree": 3, "disagree": 0}, "on_each_pair's_order": {"agree": 2, "disagree": 0, "too_close_to_tell": 1}, "mean_difference": -0.163, "mean_absolute_difference_as_percent_of_the_mean_size": 6.4, "mean_absolute_difference_in_changes_between_members_as_percent_of_their_mean_size": 7.7}}}, {"quantity": "segregation energy of the lowest state, in eV (negative where it's bound)", "methods_and_checks": ["r²SCAN forms and saddles in the DFT code, from a learned potential's search, with the other methods as single points on those structures, scaled to their own lattices. They're at 0 K, with one defect in a small periodic cell. Each activation energy counts from the lowest state in its own cell, so a boundary that binds the mover can have a higher one than the crystal and still carry more. H, B, C, N and O were made to travel only as interstitials. This sort missed its lab check, of activation energies in metals. Differences between guests in one metal were off by 0.41 eV, or 148% of their measured size. Differences between metals' self-diffusion were off by 0.50 eV, or 54% of their measured size. Most guests' measurements are of the triple product, which includes segregation, and were compared with the route's top over the guest in the perfect crystal. The median of three of our higher-energy boundaries stood for a polycrystal. Each was taken in its easiest direction, though a real polycrystal needs the harder ones too."], "members": [{"member": "Mo (bcc)", "note": "For Sn as an interstitial, or on a site beside an interstitial Mo atom, at the boundary: its highest hop along [1-10] moves 5 atoms at once, by 9.0 Å in all, in a cell only 8.9 Å wide, so its barrier may depend on that width.", "r²SCAN": -1.23, "PBEsol": -1.23, "RPBE": -1.23}, {"member": "Rh (fcc)", "note": "For Sn as an interstitial, or on a site beside an interstitial Rh atom, at the boundary: the host can rebuild around it into a structure that is 1.30 eV lower in r²SCAN, at the relaxations' settings. That was set aside, so its forms here are only metastable, and a route through rebuilt ones might have a lower top.", "r²SCAN": -0.64, "PBEsol": -0.7, "RPBE": -0.6}, {"member": "Ir (fcc)", "note": "For Sn as an interstitial, or on a site beside an interstitial Ir atom, at the boundary: the host can rebuild around it into a structure that is 0.99 eV lower in r²SCAN, at the relaxations' settings. That was set aside, so its forms here are only metastable, and a route through rebuilt ones might have a lower top.", "r²SCAN": -1.16, "PBEsol": -1.3, "RPBE": -1.15}], "agreement": {"margin": 0.05, "all methods": {"on_each_member's_sign": {"agree": 3, "disagree": 0}, "on_each_pair's_order": {"agree": 2, "disagree": 1}}, "PBEsol against r²SCAN": {"on_each_member's_sign": {"agree": 3, "disagree": 0}, "on_each_pair's_order": {"agree": 2, "disagree": 1}, "mean_difference": -0.0667, "mean_absolute_difference_as_percent_of_the_mean_size": 6.6, "mean_absolute_difference_in_changes_between_members_as_percent_of_their_mean_size": 23.7}, "RPBE against r²SCAN": {"on_each_member's_sign": {"agree": 3, "disagree": 0}, "on_each_pair's_order": {"agree": 3, "disagree": 0}, "mean_difference": 0.0167, "mean_absolute_difference_as_percent_of_the_mean_size": 1.7, "mean_absolute_difference_in_changes_between_members_as_percent_of_their_mean_size": 6.8}}}, {"quantity": "activation energy in the easiest direction less the perfect crystal's, in eV", "methods_and_checks": ["r²SCAN forms and saddles in the DFT code, from a learned potential's search, with the other methods as single points on those structures, scaled to their own lattices. They're at 0 K, with one defect in a small periodic cell. Each activation energy counts from the lowest state in its own cell, so a boundary that binds the mover can have a higher one than the crystal and still carry more. H, B, C, N and O were made to travel only as interstitials. This sort missed its lab check, of activation energies in metals. Differences between guests in one metal were off by 0.41 eV, or 148% of their measured size. Differences between metals' self-diffusion were off by 0.50 eV, or 54% of their measured size. Most guests' measurements are of the triple product, which includes segregation, and were compared with the route's top over the guest in the perfect crystal. The median of three of our higher-energy boundaries stood for a polycrystal. Each was taken in its easiest direction, though a real polycrystal needs the harder ones too."], "members": [{"member": "Mo (bcc)", "note": "For Sn as an interstitial, or on a site beside an interstitial Mo atom, at the boundary: its highest hop along [1-10] moves 5 atoms at once, by 9.0 Å in all, in a cell only 8.9 Å wide, so its barrier may depend on that width.", "r²SCAN": -1.35, "PBEsol": -1.25, "RPBE": -1.08}, {"member": "Rh (fcc)", "note": "For Sn as an interstitial, or on a site beside an interstitial Rh atom, at the boundary: the host can rebuild around it into a structure that is 1.30 eV lower in r²SCAN, at the relaxations' settings. That was set aside, so its forms here are only metastable, and a route through rebuilt ones might have a lower top.", "r²SCAN": -1.0, "PBEsol": -1.01, "RPBE": -0.91}, {"member": "Ir (fcc)", "note": "For Sn as an interstitial, or on a site beside an interstitial Ir atom, at the boundary: the host can rebuild around it into a structure that is 0.99 eV lower in r²SCAN, at the relaxations' settings. That was set aside, so its forms here are only metastable, and a route through rebuilt ones might have a lower top.", "r²SCAN": -1.41, "PBEsol": -1.38, "RPBE": -1.3}], "agreement": {"margin": 0.05, "all methods": {"on_each_member's_sign": {"agree": 3, "disagree": 0}, "on_each_pair's_order": {"agree": 3, "disagree": 0}}, "PBEsol against r²SCAN": {"on_each_member's_sign": {"agree": 3, "disagree": 0}, "on_each_pair's_order": {"agree": 3, "disagree": 0}, "mean_difference": 0.04, "mean_absolute_difference_as_percent_of_the_mean_size": 3.7, "mean_absolute_difference_in_changes_between_members_as_percent_of_their_mean_size": 26.8}, "RPBE against r²SCAN": {"on_each_member's_sign": {"agree": 3, "disagree": 0}, "on_each_pair's_order": {"agree": 3, "disagree": 0}, "mean_difference": 0.157, "mean_absolute_difference_as_percent_of_the_mean_size": 12.5, "mean_absolute_difference_in_changes_between_members_as_percent_of_their_mean_size": 43.9}}}, {"quantity": "activation energy of that mover's dilute flux in the easiest direction less the perfect crystal's, in eV (with the segregation energy counted)", "methods_and_checks": ["r²SCAN forms and saddles in the DFT code, from a learned potential's search, with the other methods as single points on those structures, scaled to their own lattices. They're at 0 K, with one defect in a small periodic cell. Each activation energy counts from the lowest state in its own cell, so a boundary that binds the mover can have a higher one than the crystal and still carry more. H, B, C, N and O were made to travel only as interstitials. This sort missed its lab check, of activation energies in metals. Differences between guests in one metal were off by 0.41 eV, or 148% of their measured size. Differences between metals' self-diffusion were off by 0.50 eV, or 54% of their measured size. Most guests' measurements are of the triple product, which includes segregation, and were compared with the route's top over the guest in the perfect crystal. The median of three of our higher-energy boundaries stood for a polycrystal. Each was taken in its easiest direction, though a real polycrystal needs the harder ones too."], "members": [{"member": "Mo (bcc)", "note": "For Sn as an interstitial, or on a site beside an interstitial Mo atom, at the boundary: its highest hop along [1-10] moves 5 atoms at once, by 9.0 Å in all, in a cell only 8.9 Å wide, so its barrier may depend on that width.", "r²SCAN": -2.58, "PBEsol": -2.48, "RPBE": -2.31}, {"member": "Rh (fcc)", "note": "For Sn as an interstitial, or on a site beside an interstitial Rh atom, at the boundary: the host can rebuild around it into a structure that is 1.30 eV lower in r²SCAN, at the relaxations' settings. That was set aside, so its forms here are only metastable, and a route through rebuilt ones might have a lower top.", "r²SCAN": -1.64, "PBEsol": -1.7, "RPBE": -1.51}, {"member": "Ir (fcc)", "note": "For Sn as an interstitial, or on a site beside an interstitial Ir atom, at the boundary: the host can rebuild around it into a structure that is 0.99 eV lower in r²SCAN, at the relaxations' settings. That was set aside, so its forms here are only metastable, and a route through rebuilt ones might have a lower top.", "r²SCAN": -2.57, "PBEsol": -2.68, "RPBE": -2.46}], "agreement": {"margin": 0.05, "all methods": {"on_each_member's_sign": {"agree": 3, "disagree": 0}, "on_each_pair's_order": {"agree": 2, "disagree": 0, "too_close_to_tell": 1}}, "PBEsol against r²SCAN": {"on_each_member's_sign": {"agree": 3, "disagree": 0}, "on_each_pair's_order": {"agree": 2, "disagree": 0, "too_close_to_tell": 1}, "mean_difference": -0.0233, "mean_absolute_difference_as_percent_of_the_mean_size": 4.0, "mean_absolute_difference_in_changes_between_members_as_percent_of_their_mean_size": 22.3}, "RPBE against r²SCAN": {"on_each_member's_sign": {"agree": 3, "disagree": 0}, "on_each_pair's_order": {"agree": 2, "disagree": 0, "too_close_to_tell": 1}, "mean_difference": 0.17, "mean_absolute_difference_as_percent_of_the_mean_size": 7.5, "mean_absolute_difference_in_changes_between_members_as_percent_of_their_mean_size": 17.0}}}]}